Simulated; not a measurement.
{"formula": "Sc2Ni3Si2", "space_group": "Pbam", "property": "orbital make-up of the electronic states", "method": {"name": "r²SCAN, with Löwdin's projections of the states", "program": "our DFT code", "known_error": "In our tests on 61 crystals, our DFT code and VASP agreed within 0.05 eV on a centre and 1 point on a share nine times in ten, but another choice of orbitals often changes a share by 10 to 60% of itself, and typically moves a centre by 0.1 eV, or by 0.3 for an early metal's d and 0.7 for a metal's p."}, "notes": ["Our DFT code projects the states on free atoms' orbitals, made orthogonal by Löwdin's method, and our own script averages over energy, so counts and shares are approximate.", "A shell's centre is the mean energy of the middle 80% of its filled states, over all its element's atoms, and its marks are the means around their 10% and 90% points. Its count includes its share of the bonds, so a formally empty shell has one too.", "Energies are from the Fermi level, and states are counted down to −12 eV, or −17 for Sc 3d and Si 3p. A shell may have gaps between its marks, so its centre is a mean and needn't be a level. Weight in a distant band can pull a mark far out, and the centre too.", "Densities of states are of both spins, and are converged to about 5%, except beside narrow peaks and in dips. Those at the Fermi level are averaged over about 0.1 eV, so beside a steep edge they take in its tail.", "The rest of the states lies in shells that aren't named, such as most elements' outer s, or in no orbital, as between the atoms. Most metals' empty p shells aren't projected on, so their neighbours' counts and shares take in part of that weight.", "The d shell of Sc is wide enough to take in part of the neighbours' states, so its weight in the filled states and at the Fermi level can be too high."], "structure": {"cell": {"a": 6.069, "b": 8.318, "c": 3.863}, "sites": [["Sc", "4g", 0.1046, 0.3317, 0], ["Ni", "2a", 0, 0, 0], ["Ni", "4h", 0.1956, 0.5843, 0.5], ["Si", "4h", 0.0748, 0.8573, 0.5]], "relaxed_in": "r²SCAN", "starting_structure": "a guess, made by putting other elements into another crystal's structure, and relaxing or resizing it with learned potentials"}, "values": {"filled_shells": {"Sc 3d": {"electrons_per_atom": 2.0, "centre_eV": -2.22, "lower_mark_eV": -5.6, "upper_mark_eV": -0.5}, "Ni 3d": {"electrons_per_atom": 8.8, "centre_eV": -2.25, "lower_mark_eV": -3.7, "upper_mark_eV": -1.2}, "Si 3p": {"electrons_per_atom": 3.2, "centre_eV": -3.79, "lower_mark_eV": -6.8, "upper_mark_eV": -1.0}}, "states_at_the_fermi_level_per_eV_per_atom": 0.3, "mean_states_per_eV_per_atom_in_ranges_from_the_fermi_level": {"−1.5 to 0 eV": 0.79, "−0.3 to 0 eV": 0.3, "0 to 0.3 eV": 0.29, "0 to 1.5 eV": 0.54}, "shares_at_the_fermi_level_percent": {"Ni 3d": 37, "Sc 3d": 29, "Si 3p": 22, "the rest": 12}, "states_at_the_fermi_level_per_eV_per_atom_of_its_element": {"Sc 3d": 0.31, "Ni 3d": 0.27, "Si 3p": 0.23}}, "ground_state": {"method": "r²SCAN", "program": "our DFT code", "energy_above_hull_meV_per_atom": 48, "magnetic_order": "none"}, "notes_on_the_results": {"notes": ["Within 1.5 eV of the Fermi level the density of states, per eV and atom and averaged over about 0.1 eV, is highest (1.99) at the lower end of that range. Within 1.5 eV of the Fermi level it is lowest (0.22) at +0.35 eV."]}, "run_times": {"this_property": ["Our DFT code, r²SCAN single point with density of states (14 atoms, 270 k-points, 1,496-point k-mesh for the density of states): 52 s on 16 vCPUs (Intel Xeon)."]}}